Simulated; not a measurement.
{"material": "amorphous Si₄₉Al₂₇Sc₁₅Ti₉ oxide", "family": "silicate, aluminate and oxynitride glasses", "design": {"Al": 27, "Mg": 0, "Sr": 0, "La": 0, "Y": 0, "Sc": 15, "Ta": 0, "Ti": 9, "nitrogen": 0}, "nominal_atomic_percent": {"Si": 17.56, "Al": 9.68, "Sc": 5.38, "Ti": 3.23, "O": 64.16}, "method": "One small cell of this glass, which a learned potential quenched from the melt. r²SCAN in the DFT code relaxed the atoms without spin, in a cell whose volume the potential had set, and HSE06 was run on the result. A gap lies between a cell's highest filled and lowest empty levels at Γ, so tail and defect states count. The formation energy is from the elements' crystals and O₂ and N₂ molecules, with no correction. The quench is many orders of magnitude faster than any real melt's, and the glass has no hydrogen or pores, so a deposited film may be denser or lighter. This composition may crystallise or unmix when it is really melted.", "check_against_measurements": "None of these values has been checked against measurements.", "atoms_in_the_cell": {"Al": 8, "O": 52, "Sc": 4, "Si": 14, "Ti": 3}, "shows_crystalline_order": false, "formation_energy_ev_per_atom": -3.088, "r2scan_gap_ev": 3.115, "hse06_gap_ev": 4.512, "relaxation": {"converged": true, "steps": 5, "energy_change_ev": -0.134, "largest_force_left_ev_per_angstrom": 0.05}, "structure_from_the_learned_potential": {"cubic_cell_side_angstrom": 10.361, "positions_angstrom": {"Al": [[7.179, 3.743, 3.048], [9.859, 10.022, 7.762], [5.863, 6.797, 3.401], [2.54, 7.179, 3.061], [7.331, 5.232, 8.058], [1.051, 6.68, 5.198], [4.037, 5.613, 5.538], [6.089, 9.382, 1.546]], "O": [[6.742, 8.118, 2.634], [9.6, 3.996, 10.07], [8.69, 3.734, 4.049], [0.717, 7.186, 3.461], [1.661, 3.619, 3.72], [7.661, 9.669, 0.805], [8.241, 4.853, 6.617], [2.01, 5.629, 1.893], [9.22, 8.963, 3.553], [6.368, 6.561, 7.503], [2.4, 8.989, 3.649], [4.431, 2.45, 8.524], [9.104, 1.423, 0.212], [6.58, 1.248, 9.663], [9.764, 9.387, 6.13], [6.646, 5.351, 3.131], [5.335, 0.284, 2.379], [0.633, 0.582, 2.933], [0.051, 8.709, 1.099], [3.721, 3.74, 1.97], [5.334, 6.88, 5.151], [6.705, 3.672, 8.489], [0.2, 1.22, 7.836], [1.215, 7.263, 6.765], [5.913, 9.057, 6.721], [7.67, 3.25, 1.461], [6.348, 1.382, 7.08], [9.259, 6.03, 1.467], [0.419, 6.386, 9.796], [2.719, 7.798, 8.959], [0.724, 9.033, 8.583], [4.303, 7.142, 2.607], [3.584, 1.791, 3.639], [2.534, 8.019, 1.214], [10.224, 3.151, 2.011], [2.711, 6.396, 4.693], [9.992, 2.945, 5.93], [6.235, 2.445, 3.716], [7.751, 7.757, 5.409], [10.283, 5.383, 4.985], [5.083, 8.547, 0.423], [5.016, 0.409, 5.01], [8.158, 6.056, 9.368], [4.154, 4.176, 4.591], [1.439, 1.372, 5.442], [3.839, 5.174, 7.207], [1.87, 3.218, 7.326], [8.422, 9.987, 8.684], [2.758, 9.439, 6.724], [2.556, 4.162, 9.952], [7.566, 0.023, 5.127], [4.133, 5.967, 0.373]], "Sc": [[0.197, 2.23, 3.841], [2.858, 0.033, 5.011], [8.571, 7.975, 1.81], [0.237, 5.07, 2.803]], "Si": [[8.606, 9.116, 5.068], [6.251, 0.143, 6.084], [7.958, 0.425, 9.982], [3.258, 3.419, 3.514], [4.083, 7.46, 0.953], [1.974, 8.377, 7.616], [6.044, 2.229, 8.462], [9.411, 5.597, 10.221], [5.178, 1.298, 3.576], [6.373, 7.548, 6.295], [9.176, 4.309, 5.509], [9.101, 2.922, 0.841], [0.832, 2.158, 6.745], [3.094, 4.827, 0.943]], "Ti": [[3.274, 3.853, 8.273], [0.686, 9.205, 2.812], [1.25, 7.933, 10.12]]}}, "structure_relaxed_by_dft": {"cubic_cell_side_angstrom": 10.361, "positions_angstrom": {"Al": [[7.18, 3.74, 3.029], [9.857, 10.029, 7.758], [5.863, 6.791, 3.405], [2.553, 7.204, 3.07], [7.347, 5.228, 8.054], [1.061, 6.663, 5.205], [4.028, 5.597, 5.578], [6.069, 9.381, 1.54]], "O": [[6.742, 8.114, 2.627], [9.627, 4.003, 10.061], [8.703, 3.716, 4.039], [0.738, 7.188, 3.467], [1.678, 3.63, 3.726], [7.641, 9.678, 0.796], [8.277, 4.876, 6.609], [2.033, 5.623, 1.909], [9.183, 8.903, 3.562], [6.337, 6.539, 7.516], [2.364, 9.027, 3.652], [4.434, 2.475, 8.486], [9.102, 1.432, 0.19], [6.575, 1.263, 9.664], [9.755, 9.392, 6.117], [6.635, 5.343, 3.135], [5.319, 0.277, 2.381], [0.507, 0.56, 3.002], [0.045, 8.731, 1.13], [3.774, 3.778, 2.0], [5.331, 6.862, 5.157], [6.736, 3.667, 8.488], [0.203, 1.224, 7.817], [1.212, 7.236, 6.781], [5.888, 9.045, 6.717], [7.709, 3.272, 1.452], [6.347, 1.369, 7.08], [9.264, 6.04, 1.463], [0.418, 6.417, 9.799], [2.713, 7.785, 8.959], [0.737, 9.044, 8.562], [4.306, 7.174, 2.601], [3.584, 1.799, 3.631], [2.537, 8.001, 1.193], [10.264, 3.156, 1.998], [2.725, 6.405, 4.702], [10.003, 2.934, 5.905], [6.226, 2.443, 3.698], [7.744, 7.738, 5.455], [10.299, 5.366, 4.956], [5.094, 8.534, 0.396], [5.003, 0.411, 5.007], [8.18, 6.067, 9.36], [4.161, 4.178, 4.614], [1.45, 1.369, 5.435], [3.834, 5.178, 7.252], [1.864, 3.236, 7.3], [8.419, 9.994, 8.678], [2.747, 9.412, 6.697], [2.563, 4.128, 9.979], [7.544, 10.356, 5.134], [4.157, 5.954, 0.377]], "Sc": [[0.193, 2.277, 3.857], [2.861, 0.039, 5.033], [8.553, 7.98, 1.775], [0.285, 5.093, 2.791]], "Si": [[8.578, 9.094, 5.085], [6.229, 0.134, 6.088], [7.948, 0.439, 9.971], [3.28, 3.428, 3.523], [4.087, 7.462, 0.938], [1.976, 8.362, 7.62], [6.046, 2.238, 8.455], [9.416, 5.595, 10.22], [5.167, 1.298, 3.57], [6.352, 7.532, 6.312], [9.188, 4.3, 5.494], [9.132, 2.924, 0.83], [0.838, 2.157, 6.732], [3.115, 4.821, 0.947]], "Ti": [[3.246, 3.843, 8.28], [0.641, 9.212, 2.849], [1.234, 7.957, 10.109]]}}, "run_times": ["a learned potential's quench at 7 K/ps in LAMMPS, 4 melts to a run, 4 runs (399 atoms): 4,078 to 4,171 s each on 4 vCPUs (AMD EPYC).", "a learned potential's quench of 6 small cells in LAMMPS (81 atoms): 229 s on 4 vCPUs (AMD EPYC).", "r²SCAN relaxation, 6 runs (78 to 81 atoms): 36 to 77 s each on 16 vCPUs (AMD EPYC).", "r²SCAN single point, 6 runs (78 to 81 atoms): 7 to 11 s each on 16 vCPUs (AMD EPYC).", "HSE06 single point, 6 runs (78 to 81 atoms): 12 to 21 s each on 16 vCPUs (AMD EPYC)."]}